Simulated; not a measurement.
{"formula": "Ac2Rh", "space_group": "R-3m", "property": "Bader charges", "method": {"name": "r²SCAN+rVV10, with Bader's analysis of the density", "program": "our DFT code", "known_error": "In our tests on over 100 crystals, our DFT code's and VASP's mean charges of an element differed by 0.01 e in the median, and by about 0.3 e at most, in perchlorates, where our DFT code's match a calculation with all the electrons."}, "notes": ["A Bader charge is not an oxidation state: in a salt it's usually smaller, and in an alloy it also counts how the atoms share the space.", "Our own script averages the atoms' charges, and gives any maximum of the density on a bond between two like atoms of a non-metal or metalloid to those atoms.", "Electrons between the atoms, as in an electride, count as an atom's unless the density has a maximum there.", "The values leave out spin–orbit coupling."], "caution": "The crystal's structure or ground state is in some doubt; see the notes after the results.", "values": {"mean_charges_e": {"Ac": 1.01, "Rh": -2.02}, "mean_basin_volumes_Å3": {"Ac": 37.5, "Rh": 33.2}}, "structure": {"cell": {"a": 4.347, "c": 19.846}, "sites": [["Ac", "6c", 0, 0, 0.254], ["Rh", "3a", 0, 0, 0]], "relaxed_in": "r²SCAN+rVV10", "starting_structure": "a guess, made by putting other elements into another crystal's structure, and relaxing or resizing it with learned potentials"}, "ground_state": {"method": "r²SCAN+rVV10", "program": "our DFT code", "energy_above_hull_meV_per_atom": 0, "magnetic_order": "ferromagnetic", "kind_of_order_is_decided_in_this_method": false}, "notes_on_the_results": {"notes": ["The remaining notes are on the crystal's structure and ground state.", "Learned potentials relaxed some other structures of this formula and put them higher, and DFT didn't calculate them, so one may still be lower.", "The magnetic order is undecided, since the lowest states are too close to rank with confidence. DFT often gives a metal weak moments that the real one lacks, so this one's may not be real."]}, "run_times": {"this_property": ["Our DFT code, r²SCAN+rVV10 single point with Bader charges (3 atoms, 2,048 k-points, spin-polarised): 30 s on 16 vCPUs (Intel Xeon)."]}}